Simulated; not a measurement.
{"formula": "Cs3VO4", "space_group": "Pnma", "property": "Bader charges", "method": {"name": "r²SCAN, with Bader's analysis of the density", "program": "our DFT code", "known_error": "In our tests on over 100 crystals, our DFT code's and VASP's mean charges of an element differed by 0.01 e in the median, and by about 0.3 e at most, in perchlorates, where our DFT code's match a calculation with all the electrons."}, "notes": ["A Bader charge is not an oxidation state: in a salt it's usually smaller, and in an alloy it also counts how the atoms share the space.", "Our own script averages the atoms' charges, and gives any maximum of the density on a bond between two like atoms of a non-metal or metalloid to those atoms.", "The remaining notes are on the crystal's structure and ground state.", "In a chromate or an alkali metal's vanadate, the gap in r²SCAN can be too wide, as four were by 15 to 23% in our tests."], "values": {"mean_charges_e": {"Cs": 0.85, "V": 2.2, "O": -1.19}, "mean_basin_volumes_Å3": {"Cs": 34.6, "V": 7.6, "O": 18.3}}, "structure": {"cell": {"a": 8.443, "b": 9.217, "c": 9.525}, "sites": [["Cs", "4c", 0.1721, 0.25, 0.006], ["Cs", "8d", 0.0317, 0.5158, 0.2807], ["V", "4c", 0.2293, 0.25, 0.5223], ["O", "4c", 0.0348, 0.25, 0.4679], ["O", "4c", 0.2327, 0.25, 0.7038], ["O", "8d", 0.178, 0.596, 0.9635]], "relaxed_in": "r²SCAN", "starting_structure": "a guess, made by putting other elements into another crystal's structure, and relaxing or resizing it with learned potentials"}, "ground_state": {"method": "r²SCAN", "program": "our DFT code", "energy_above_hull_meV_per_atom": 0, "magnetic_order": "none"}, "run_times": {"this_property": ["Our DFT code, r²SCAN single point with Bader charges (32 atoms, 54 k-points): 26 s on 16 vCPUs (Intel Xeon)."]}}